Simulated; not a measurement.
{"formula": "MnTl2SiPo4", "space_group": "I-42m", "property": "band gap", "method": {"name": "HSE06, without phonons or spin–orbit coupling", "program": "dft", "known_error": "In our tests on 44 magnetic insulators of 3d metals, HSE06 missed the measured gap, mostly an edge of absorption, by 0.7 eV on average, and was usually too wide."}, "notes": ["Whether the gap is direct is judged in the zone of the magnetic cell, which is twice as large as the crystal's primitive cell and folds its bands.", "Spin–orbit coupling, which is left out, may narrow or close this gap.", "In our tests on 27 insulators with polonium, it took 0.7 eV off the gap in the median, and up to 1.5.", "HSE06 can hold up moments and open a false gap in a compound that is really a metal, as many with one d electron or a mixed valence are.", "HSE06 with spin–orbit coupling isn't set up here for magnets.", "The remaining notes are on the crystal's structure and ground state.", "Nearly all the compounds of Po from which the hull is built are copies of like elements' compounds, so a missing competing phase is likelier than usual.", "The ground state's band edges weren't searched for again with spin–orbit coupling, so its gap with that may be too wide. The ground state's two gaps alone don't show whether spin–orbit coupling has inverted the bands.", "r²SCAN+rVV10 can choose the wrong magnetic order, or give one to a crystal that really has none."], "structure": {"cell": {"a": 8.617, "c": 7.021}, "sites": [["Mn", "2a", 0, 0, 0], ["Tl", "4c", 0, 0.5, 0], ["Si", "2b", 0, 0, 0.5], ["Po", "8i", 0.1731, 0.1731, 0.2705]], "relaxed_in": "r²SCAN+rVV10", "starting_structure": "a guess, made by putting other elements into a structure that learned potentials had estimated from like compounds, and scaling its cell"}, "values": {"band_gap_eV": 0.52, "gap_type": "direct", "least_direct_gap_eV": 0.52, "band_gap_with_spin_orbit_eV": null}, "ground_state": {"method": "r²SCAN+rVV10", "program": "dft", "energy_above_hull_meV_per_atom": 33, "band_gap_eV": 0.44, "band_gap_with_spin_orbit_eV": 0.08, "magnetic_order": "antiferromagnetic"}, "run_times": {"this_property": ["HSE06 single point with band energies (16 atoms, 3×3×3 k-mesh, bands at 4 k-points, spin-polarised): 1.7 min on 32 vCPUs (Intel Xeon).", "HSE06 single point (16 atoms, 3×3×3 k-mesh, spin-polarised): 91 s on 16 vCPUs (Intel Xeon).", "Together these used 79 vCPU-minutes."]}}